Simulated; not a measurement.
{"material": "P4/mmm MnIr(110) on Pm-3m KMgH₃(110)", "family": "metals on semiconductors and insulators", "design": {"substrate": "KMgH3", "film": "MnIr", "fit": 1}, "method": "One abrupt interface between two stoichiometric slabs in vacuum, at 0 K, with the film strained to the substrate. Indices are on the axes of each space group's standard setting. Each crystal was relaxed beforehand in r²SCAN+rVV10 in VASP. The learned potential PET-MAD ranked its faces and endings, and with D3 chose the arrangement, and but for magnetic metals and some other magnets set the film's thinning and inner displacements and each slab's far face, which DFT holds as they are. r²SCAN+rVV10 in our DFT code (PAW, 480 eV, dipole correction) relaxed up to 6 Å on each side of the interface, and the same atoms of each slab alone, for up to three pairs of endings. The values are those of the pair with the highest work of separation less the cost of its two cuts, which is the potential's less what the bare slabs gain in DFT. Band edges are those of the unstrained bulk crystals in HSE06, plus any spin–orbit shift from r²SCAN in VASP, lined up by the atoms' potentials in each slab's middle, and followed to the interface along any field there.", "check_against_measurements": {"summary": "The barriers were compared with published measurements on 249 pairs, whatever face was measured and with a pair's two barriers related by its measured gap, and were 0.45 eV off for electrons and 0.53 for holes (root mean square), with the largest misses on wide gaps. Their differences between two substrates under one metal beat predicting none, though for electrons only narrowly without the gaps of over 5 eV, but those between two metals on one substrate didn't: they were 0.44 eV off against 0.38, though 70% of those measured at 0.2 eV or more had the right sign. The works were compared with those of 62 pairs, mostly from liquid drops on ceramics or glass and then raised by 28% (the median by which the solid metals' calculated surface energies exceed their liquids' measured surface tensions), and were 0.76 J/m² too high on average, most of all on nitrides, SiC and diamond, and their differences were worse than predicting none (1.04 against 0.54 J/m²). The dipole is unchecked. Where two metals' barriers were calculated to differ by 0.65 eV or more, the measured difference was typically a third of that, so a ranking of metals is the calculation's, and may not hold in real contacts. The 25 electron barriers that were calculated at 0.6 eV or less, with 1.5 eV or more for holes, were 0.5 eV too low on average. About a fifth of the library was added after this comparison: most of its magnets, ordered alloys and semimetals, every crystal of over 24 atoms, and those with Pr, Nd or a noble gas. Eleven electron barriers with those metals, seven of them Cr's, were then 0.77 eV off, or 0.43 without Cr on BN, which was 2.2 eV too low. Three more were stopped unfinished.", "properties": {"electron barrier": {"bar": "missed, with an error in a change of substrate of 0.63 eV, against a bar of 0.40 and 1.31 for predicting no change", "least_change_taken_as_resolved": "0.65 eV"}, "hole barrier": {"bar": "missed, with an error in a change of substrate of 0.80 eV, against a bar of 0.40 and 1.71 for predicting no change", "least_change_taken_as_resolved": "0.8 eV"}}, "failed": {"a barrier's change between two metals on one substrate": "an error of 0.44 eV, against a bar of 0.40 and 0.38 for predicting no change", "work of separation": "an error in a change of 1.04 J/m², against a bar of 0.45 and 0.54 for predicting no change"}}, "known_limit": "Against measurements of liquid metals on crystals with a gap, this method's works of separation did worse than predicting no change. They are those of ideal, clean faces, and can be many times the measured ones, above all on diamond, SiC and nitrides.", "warnings": ["r²SCAN often makes a magnetic metal's moments too large, as it may MnIr's.", "Nothing tests how far the two crystals would react in time, or whether this interface could be grown. Other faces, endings or oxygen contents can give very different values."], "caution": "Some of these results are doubtful; see the notes after them.", "substrate": {"formula": "KMgH3", "space_group": "Pm-3m", "lattice_lengths_A": [3.974, 3.974, 3.974], "face": "(110)", "cells_in_the_ending": 1, "outer_planes_before_relaxing": "H, KMgH at 1.4 Å, H₂ at 2.8 Å (the cut goes through a plane of H₂, and leaves it partly filled, with H)", "on_the_relaxed_bare_face": "each element's outermost atom lies at a depth of 0.0 Å for H, 1.0 Å for K and 1.3 Å for Mg", "hse06_gap_eV": 3.62, "r2scan_rvv10_gap_without_spin_orbit_coupling_eV": 3.22, "spin_orbit_coupling_included": false, "bare_ionisation_energy_eV": 6.02, "bare_electron_affinity_eV": 2.4}, "film": {"formula": "MnIr", "space_group": "P4/mmm", "lattice_lengths_A": [2.728, 2.728, 3.598], "face": "(110)", "cells_in_the_ending": 1, "outer_planes_before_relaxing": "MnIr, MnIr at 1.9 Å", "on_the_relaxed_bare_face": "each element's outermost atom lies at a depth of 0.0 Å for Mn and 0.1 Å for Ir", "note": "The lattice lengths are the unstrained crystal's, and the bare levels the strained film's.", "bare_work_function_eV": 4.81}, "fit": "3 cells of MnIr(110) on 2 of KMgH₃(110), with [1-10] along [001], in 44.7 Å² and 106 atoms; the film is strained by +4.1% and +3.0% in the plane and −3.9% along its normal", "values": {"electron_barrier_eV": 0.94, "hole_barrier_eV": 2.68, "work_of_separation_J_per_m2": 2.06, "shortest_distance_across_A": 1.62, "interface_dipole_eV": 1.48}, "standard_errors": {}, "definitions": {"electron_barrier_eV": "The substrate's conduction edge less the Fermi level.", "hole_barrier_eV": "The Fermi level less the substrate's valence edge.", "work_of_separation_J_per_m2": "The energy to part the interface into two relaxed slabs, with the film still strained.", "shortest_distance_across_A": "The shortest distance between an atom of the substrate and one of the film.", "interface_dipole_eV": "How far joining raises the film's levels against the substrate's, from where a common vacuum level puts them."}, "search": ["the learned potential PET-MAD, with D3's dispersion, relaxed 32 placings, and has a work of separation of 2.25 J/m² for this one", "KMgH₃ ends, before relaxing and in one cell of its face, in H, KMgH at 1.4 Å, H₂ at 2.8 Å (the cut goes through a plane of H₂, and leaves it partly filled, with H)", "MnIr ends, before relaxing and in one cell of its face, in MnIr, MnIr at 1.9 Å", "MnIr's (110) is (100) on the fcc-like axes that are often used for it", "the potential has no spin, and was given V in place of Mn", "in the search, magnetic MnIr kept its bulk's structure throughout"], "other_endings": [], "bonding": "shortest distance across 1.62 Å (Ir–H, the film's atom first); contacts within 1.17 times their covalent radii and 0.7 Å of both atoms' shortest: Ir–H 4.5 per nm² at 1.62–1.63 Å, Mn–H 4.5 per nm² at 1.87–1.96 Å, Ir–Mg 2.2 per nm² at 2.66 Å, Mn–K 2.2 per nm² at 2.90 Å", "magnetism": ["bulk MnIr is antiferromagnetic, with 3.4 µB on Mn, which came lowest from 6 collinear starts in VASP's r²SCAN before it was relaxed, by 252 meV for each magnetic atom; longer and non-collinear orders weren't tried, and the real crystal's may differ", "in our DFT code's spheres, which differ from VASP's, its magnetic atoms nearest the interface have 3.2 to 3.6 µB on Mn, against 4.0 µB on Mn at the bare face; inside the slab they have 3.5 µB on Mn", "MnIr's cells are counted as magnetic ones, and its slab's moments needn't cancel", "with spins started as in the bulk, the joined cell has −0.5 µB, and its parts 0.4"], "moments_of_the_structures_atoms_bohr_magnetons": [0.0, 0.0, 0.0, 0.0, -0.0, 0.0, -0.0, 0.0, 0.0, 0.0, -0.0, -0.0, -0.0, -0.0, -0.0, 0.0, 0.0, -0.0, 0.0, -0.0, -0.0, 0.0, -0.0, 0.0, -0.0, 0.0, 0.0, -0.0, 0.0, 0.0, -0.0, 0.0, -0.01, -0.03, 0.01, -0.0, 0.0, 0.0, -0.0, -0.0, 0.0, -0.0, 0.0, 0.0, 0.0, 0.0, -0.0, 0.0, 0.0, -0.0, 0.0, 0.0, 0.0, 0.0, 0.0, -0.0, 0.0, 0.0, 0.0, 0.0, 0.0, 0.0, 0.0, 0.0, -0.0, 0.0, -0.0, -0.0, -0.02, 0.01, 0.15, -3.95, 3.58, 0.1, 0.1, -3.48, 3.52, -0.08, -0.22, -3.54, 3.17, -0.06, 0.17, -3.95, 3.58, 0.1, 0.09, -3.49, 3.53, -0.15, -0.13, -3.58, 3.39, -0.05, 0.19, -3.95, 3.57, 0.14, 0.09, -3.47, 3.55, -0.16, -0.13, -3.53, 3.64, -0.1], "structure": {"cell_A": [[3.974, 0.0, 0.0], [0.0, 11.239, 0.0], [0.0, 0.0, 43.2]], "symbols": "H K Mg H H H K Mg H H H K Mg H H H K Mg H H H K Mg H H H K Mg H H H K Mg H H H K Mg H H H K Mg H H H K Mg H H H K Mg H H H K Mg H H H K Mg H H H K Mg H H Ir Mn Mn Ir Ir Mn Mn Ir Ir Mn Mn Ir Ir Mn Mn Ir Ir Mn Mn Ir Ir Mn Mn Ir Ir Mn Mn Ir Ir Mn Mn Ir Ir Mn Mn Ir", "substrate_atoms": 70, "positions_from_the_learned_potential_A": [[1.99, 4.11, 6.62], [3.97, 11.14, 7.64], [1.99, 2.91, 7.98], [3.97, 2.63, 7.97], [1.98, 1.32, 9.16], [1.98, 4.16, 9.4], [3.97, 2.78, 10.7], [1.99, 11.23, 10.66], [3.97, 0.01, 10.67], [1.99, 4.21, 12.08], [1.99, 1.4, 12.08], [0.0, 0.0, 13.48], [1.99, 2.81, 13.48], [0.0, 2.81, 13.48], [1.99, 1.4, 14.89], [1.99, 4.21, 14.89], [0.0, 2.81, 16.29], [1.99, 0.0, 16.29], [0.0, 0.0, 16.29], [1.99, 4.21, 17.7], [1.99, 1.4, 17.7], [0.0, 0.0, 19.1], [1.99, 2.81, 19.1], [0.0, 2.81, 19.1], [1.99, 1.4, 20.5], [1.99, 4.2, 20.54], [3.97, 2.78, 21.94], [1.99, 0.0, 21.89], [0.01, 11.2, 21.92], [1.99, 4.23, 23.43], [2.01, 1.42, 23.25], [0.04, 0.4, 24.52], [1.99, 3.4, 25.26], [0.0, 3.48, 25.47], [1.99, 5.54, 25.67], [1.99, 9.73, 6.62], [3.97, 5.52, 7.64], [1.99, 8.53, 7.98], [3.97, 8.25, 7.97], [1.98, 6.94, 9.16], [1.98, 9.78, 9.4], [3.97, 8.4, 10.7], [1.99, 5.61, 10.66], [3.97, 5.62, 10.67], [1.99, 9.83, 12.08], [1.99, 7.02, 12.08], [0.0, 5.62, 13.48], [1.99, 8.43, 13.48], [0.0, 8.43, 13.48], [1.99, 7.02, 14.89], [1.99, 9.83, 14.89], [0.0, 8.43, 16.29], [1.99, 5.62, 16.29], [0.0, 5.62, 16.29], [1.99, 9.83, 17.7], [1.99, 7.02, 17.7], [0.0, 5.62, 19.1], [1.99, 8.43, 19.1], [0.0, 8.43, 19.1], [1.99, 7.03, 20.52], [1.99, 9.81, 20.55], [3.97, 8.46, 21.9], [1.99, 5.62, 21.83], [0.0, 5.63, 21.85], [1.98, 9.74, 23.47], [1.98, 7.04, 23.37], [3.97, 5.66, 24.35], [1.97, 8.28, 24.94], [3.97, 7.74, 25.45], [2.94, 9.92, 26.08], [3.97, 5.53, 36.58], [1.99, 3.65, 36.58], [3.97, 3.65, 34.72], [1.99, 5.53, 34.72], [3.97, 5.53, 32.87], [1.99, 3.65, 32.87], [3.97, 3.65, 31.02], [1.99, 5.53, 31.02], [3.97, 5.53, 29.16], [1.99, 3.65, 29.16], [3.97, 3.65, 27.31], [1.99, 5.53, 27.31], [3.97, 9.27, 36.58], [1.99, 7.4, 36.58], [3.97, 7.4, 34.72], [1.99, 9.27, 34.72], [3.97, 9.27, 32.87], [1.99, 7.4, 32.87], [3.97, 7.4, 31.02], [1.99, 9.27, 31.02], [3.97, 9.27, 29.16], [1.99, 7.4, 29.16], [3.97, 7.4, 27.31], [1.99, 9.27, 27.31], [3.97, 1.78, 36.58], [1.99, 11.14, 36.58], [3.97, 11.14, 34.72], [1.99, 1.78, 34.72], [3.97, 1.78, 32.87], [1.99, 11.14, 32.87], [3.97, 11.14, 31.02], [1.99, 1.78, 31.02], [3.97, 1.78, 29.16], [1.99, 11.14, 29.16], [3.97, 11.14, 27.31], [1.99, 1.78, 27.31]], "relaxed_positions_A": [[1.99, 4.11, 6.62], [3.97, 11.14, 7.64], [1.99, 2.91, 7.98], [3.97, 2.63, 7.97], [1.98, 1.32, 9.16], [1.98, 4.16, 9.4], [3.97, 2.78, 10.7], [1.99, 11.23, 10.66], [3.97, 0.01, 10.67], [1.99, 4.21, 12.08], [1.99, 1.4, 12.08], [0.0, 0.0, 13.48], [1.99, 2.81, 13.48], [0.0, 2.81, 13.48], [1.99, 1.4, 14.89], [1.99, 4.21, 14.89], [0.0, 2.81, 16.29], [1.99, 0.0, 16.29], [0.0, 0.0, 16.29], [1.99, 4.21, 17.7], [1.99, 1.4, 17.7], [0.0, 0.0, 19.1], [1.99, 2.81, 19.1], [0.0, 2.81, 19.1], [1.99, 1.4, 20.5], [1.98, 4.21, 20.51], [3.97, 2.8, 21.98], [1.99, 0.01, 21.94], [-0.0, 11.22, 21.92], [1.96, 4.25, 23.38], [1.99, 1.44, 23.34], [0.03, 0.16, 24.62], [1.96, 3.25, 25.19], [-0.03, 3.43, 25.32], [1.96, 5.57, 25.65], [1.99, 9.73, 6.62], [3.97, 5.52, 7.64], [1.99, 8.53, 7.98], [3.97, 8.25, 7.97], [1.98, 6.94, 9.16], [1.98, 9.78, 9.4], [3.97, 8.4, 10.7], [1.99, 5.61, 10.66], [3.97, 5.62, 10.67], [1.99, 9.83, 12.08], [1.99, 7.02, 12.08], [0.0, 5.62, 13.48], [1.99, 8.43, 13.48], [0.0, 8.43, 13.48], [1.99, 7.02, 14.89], [1.99, 9.83, 14.89], [0.0, 8.43, 16.29], [1.99, 5.62, 16.29], [0.0, 5.62, 16.29], [1.99, 9.83, 17.7], [1.99, 7.02, 17.7], [0.0, 5.62, 19.1], [1.99, 8.43, 19.1], [0.0, 8.43, 19.1], [1.98, 7.03, 20.49], [1.99, 9.83, 20.53], [3.96, 8.45, 21.94], [1.97, 5.63, 21.85], [-0.01, 5.62, 21.82], [1.98, 9.77, 23.41], [1.97, 7.05, 23.32], [3.95, 5.7, 24.36], [1.96, 8.3, 24.99], [3.95, 8.01, 25.2], [2.01, 10.1, 25.85], [3.93, 5.67, 36.65], [1.94, 3.79, 36.65], [3.93, 3.79, 34.79], [1.94, 5.67, 34.79], [3.93, 5.67, 32.94], [1.94, 3.79, 32.94], [3.93, 3.84, 31.04], [1.94, 5.67, 31.02], [3.93, 5.67, 29.04], [1.94, 3.81, 29.14], [3.94, 3.68, 27.17], [1.95, 5.65, 27.27], [3.93, 9.41, 36.65], [1.94, 7.54, 36.65], [3.93, 7.54, 34.79], [1.94, 9.41, 34.79], [3.93, 9.41, 32.94], [1.94, 7.54, 32.94], [3.93, 7.51, 31.03], [1.94, 9.38, 31.07], [3.94, 9.37, 29.16], [1.95, 7.54, 29.12], [3.94, 7.65, 27.13], [1.95, 9.57, 27.39], [3.93, 1.92, 36.65], [1.94, 11.29, 36.65], [3.93, 11.29, 34.79], [1.94, 1.92, 34.79], [3.93, 1.92, 32.94], [1.94, 11.29, 32.94], [3.93, 11.28, 31.07], [1.94, 1.96, 31.08], [3.93, 1.97, 29.2], [1.94, 11.29, 29.31], [3.93, 11.32, 27.51], [1.94, 1.83, 27.45]], "largest_force_eV_per_A": 0.054}, "notes_on_the_results": {"warnings": ["KMgH₃'s bare levels, and so the dipole, are those of its partly filled plane, and may be far from a real surface's. So may the line-up, where the crystals hardly bond.", "The joined cell has rearranged, moving an atom of H in KMgH₃ by 1.4 Å, and another search could end elsewhere."]}, "run_times": ["structure search with the learned potential PET-MAD and D3 (106 atoms): 147 s on 16 vCPUs (Intel Xeon).", "r²SCAN+rVV10 potentials and edges of a bulk crystal in our DFT code (5 atoms): 7 s on 16 vCPUs (AMD EPYC).", "HSE06 band edges of a bulk crystal in our DFT code (5 atoms): 4 s on 16 vCPUs (Intel Xeon).", "r²SCAN+rVV10 relaxation of a slab in our DFT code, 4 runs (36 to 106 atoms): 52 to 1,428 s each on 16 vCPUs (AMD EPYC, Intel Xeon).", "r²SCAN+rVV10 single point of a slab in our DFT code (106 atoms): 152 s on 60 vCPUs (AMD EPYC).", "r²SCAN+rVV10 single point of a slab in our DFT code, 2 runs (36 to 70 atoms): 56 to 70 s each on 16 vCPUs (AMD EPYC)."]}